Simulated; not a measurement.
{"material": "I-42m Cu₂CdGeTe₄(110) on P-3m1 Hf₂N₂S(01-11)", "family": "junctions of semiconductors and insulators", "design": {"substrate": "Hf2N2S", "film": "Cu2CdGeTe4", "fit": 1}, "method": "One abrupt interface between two stoichiometric slabs in vacuum, at 0 K, with the film strained to the substrate. Indices are on the axes of each space group's standard setting. Each crystal was relaxed beforehand in r²SCAN+rVV10 in VASP. The learned potential PET-MAD ranked its faces and endings, and with D3 chose the arrangement, and but for magnetic metals and some other magnets set the film's thinning and inner displacements and each slab's far face, which DFT holds as they are. r²SCAN+rVV10 in our DFT code (PAW, 480 eV, dipole correction) relaxed up to 6 Å on each side of the interface, and the same atoms of each slab alone, for up to three pairs of endings. The values are those of the pair with the highest work of separation less the cost of its two cuts, which is the potential's less what the bare slabs gain in DFT. Band edges are those of the unstrained bulk crystals in HSE06, plus any spin–orbit shift from r²SCAN in VASP, lined up by the atoms' potentials in each slab's middle, and followed to the interface along any field there.", "check_against_measurements": {"summary": "The valence offsets were compared with published measurements on 103 pairs, whatever face was measured, and the conduction offsets on 40, many of them derived from measured gaps. They were 0.91 and 0.93 eV off (root mean square). Half of the valence offsets were within 0.38 eV, but 19 missed by over 1 eV, and the worst by 3.9 eV. Sorted afterwards, those with a face that is said to be made neutral by a partly filled plane, or with a warning of a field, did no better than predicting no change, and those with a gap of over 6 eV were about 1.2 eV off. The work and the dipole are unchecked. About a fifth of the library was added after this comparison: most of its magnets, ordered alloys and semimetals, every crystal of over 24 atoms, and those with Pr, Nd or a noble gas.", "properties": {"valence offset": {"bar": "missed, with a mean error in a change of 0.92 eV, against a bar of 0.35 and 1.76 for predicting no change", "least_change_taken_as_resolved": "0.95 eV"}, "conduction offset": {"bar": "missed, with a mean error in a change of 0.70 eV, against a bar of 0.35 and 1.42 for predicting no change", "least_change_taken_as_resolved": "0.95 eV"}}}, "known_limit": "Our DFT code often warns that a k-mesh, which is shifted off Γ, lacks the crystal's symmetry. For 107 bulk crystals with that warning, the HSE06 gaps were within 0.1 eV of VASP's. Its effect on the slabs is untested.", "warnings": ["Spin–orbit coupling may close or invert Cu₂CdGeTe₄'s gap, which these edges don't allow for, so they may be out by a few tenths of an eV.", "Nothing tests how far the two crystals would react in time, or whether this interface could be grown. Other faces, endings or oxygen contents can give very different values."], "caution": "Some of these results are doubtful; see the notes after them.", "substrate": {"formula": "Hf2N2S", "space_group": "P-3m1", "lattice_lengths_A": [3.571, 3.571, 6.394], "face": "(01-11)", "cells_in_the_ending": 1, "outer_planes_before_relaxing": "N, Hf₂S at 0.8 Å, N at 1.7 Å, N at 2.8 Å", "on_the_relaxed_bare_face": "each element's outermost atom lies at a depth of 0.0 Å for N, 0.6 Å for S and 0.7 Å for Hf", "hse06_gap_eV": 1.75, "r2scan_rvv10_gap_without_spin_orbit_coupling_eV": 1.18, "spin_orbit_coupling_included": true, "bare_ionisation_energy_eV": 5.61, "bare_electron_affinity_eV": 3.86}, "film": {"formula": "Cu2CdGeTe4", "space_group": "I-42m", "lattice_lengths_A": [6.153, 6.153, 11.938], "face": "(110)", "cells_in_the_ending": 1, "outer_planes_before_relaxing": "CuTe, CdGeTe₂ at 2.2 Å (the cut goes through a plane of Cu₂Te₂, and leaves it partly filled, with CuTe)", "on_the_relaxed_bare_face": "each element's outermost atom lies at a depth of 0.0 Å for Te, 0.8 Å for Cu, 2.2 Å for Ge and 2.9 Å for Cd", "note": "The lattice lengths are the unstrained crystal's, and the bare levels the strained film's.", "hse06_gap_eV": 0.53, "r2scan_rvv10_gap_without_spin_orbit_coupling_eV": 0.16, "spin_orbit_coupling_included": true, "bare_ionisation_energy_eV": 5.15, "bare_electron_affinity_eV": 4.62}, "fit": "1 cell of Cu₂CdGeTe₄(110) on 2 of Hf₂N₂S(01-11), with [1-1-1] along [2-1-10], in 50.7 Å² and 128 atoms; the film is strained by +2.5% and −4.7% in the plane and +1.7% along its normal", "values": {"valence_offset_eV": 0.48, "conduction_offset_eV": -0.75, "work_of_separation_J_per_m2": 0.64, "shortest_distance_across_A": 1.89, "interface_dipole_eV": 0.02, "alignment": "straddling (type I), with the lower conduction edge in Cu₂CdGeTe₄ and the higher valence edge in Cu₂CdGeTe₄"}, "standard_errors": {}, "definitions": {"valence_offset_eV": "The film's valence edge less the substrate's.", "conduction_offset_eV": "The film's conduction edge less the substrate's.", "work_of_separation_J_per_m2": "The energy to part the interface into two relaxed slabs, with the film still strained.", "shortest_distance_across_A": "The shortest distance between an atom of the substrate and one of the film.", "interface_dipole_eV": "How far joining raises the film's levels against the substrate's, from where a common vacuum level puts them."}, "search": ["the learned potential PET-MAD, with D3's dispersion, relaxed 32 placings, and has a work of separation of 0.68 J/m² for this one", "Hf₂N₂S ends, before relaxing and in one cell of its face, in N, Hf₂S at 0.8 Å, N at 1.7 Å, N at 2.8 Å", "Cu₂CdGeTe₄ ends, before relaxing and in one cell of its face, in CuTe, CdGeTe₂ at 2.2 Å (the cut goes through a plane of Cu₂Te₂, and leaves it partly filled, with CuTe)"], "other_endings": [], "bonding": "shortest distance across 1.89 Å (Cu–N, the film's atom first); contacts within 1.17 times their covalent radii and 0.7 Å of both atoms' shortest: Cu–N 2.0 per nm² at 1.89 Å, Te–Hf 2.0 per nm² at 3.13 Å", "structure": {"cell_A": [[-7.142, 0.0, 0.0], [1.785, -7.102, 0.0], [0.0, 0.0, 64.0]], "symbols": "N Hf S Hf N N Hf S Hf N N Hf S Hf N N Hf S Hf N N Hf S Hf N N Hf S Hf N N Hf S Hf N N Hf S Hf N N Hf S Hf N N Hf S Hf N N Hf S Hf N N Hf S Hf N N Hf S Hf N N Hf S Hf N N Hf S Hf N N Hf S Hf N Cu Te Cd Ge Te Te Te Cu Cu Te Cd Ge Te Te Te Cu Cu Te Cd Ge Te Te Te Cu Cu Te Cd Ge Te Te Te Cu Cu Te Cd Ge Te Te Te Cu Cu Te Cd Ge Te Te Te Cu", "substrate_atoms": 80, "positions_from_the_learned_potential_A": [[-5.36, -1.57, 7.38], [-0.01, -2.43, 8.05], [-5.35, -4.84, 8.01], [-0.01, -6.88, 8.39], [-0.01, -0.6, 9.13], [0.0, -3.11, 10.07], [-5.36, -3.98, 10.8], [-0.0, -6.11, 10.98], [0.0, -1.19, 11.11], [-5.36, -2.05, 11.79], [-5.36, -4.47, 12.89], [0.0, -5.32, 13.63], [0.0, -0.37, 13.73], [-5.36, -2.52, 13.83], [0.0, -3.37, 14.57], [-0.0, -5.82, 15.68], [-5.36, -6.67, 16.41], [-5.36, -1.72, 16.51], [-0.0, -3.87, 16.62], [-5.36, -4.72, 17.35], [-0.0, -0.06, 18.46], [-5.36, -0.91, 19.19], [-0.0, -3.06, 19.3], [-5.36, -5.22, 19.4], [0.0, -6.06, 20.14], [-5.36, -1.41, 21.24], [0.0, -2.26, 21.98], [-5.36, -4.41, 22.08], [-0.0, -6.56, 22.19], [0.0, -0.31, 22.92], [-0.01, -2.75, 24.02], [-5.36, -3.61, 24.7], [0.0, -5.77, 24.87], [-0.0, -0.8, 25.0], [-5.36, -1.68, 25.68], [-5.36, -4.13, 26.73], [0.02, -4.97, 27.54], [-3.61, -0.04, 27.62], [-5.3, -2.23, 27.71], [0.03, -3.0, 28.38], [-1.79, -1.57, 7.38], [-3.58, -2.43, 8.05], [-1.78, -4.84, 8.01], [-3.58, -6.88, 8.39], [-3.58, -0.6, 9.13], [-3.57, -3.11, 10.07], [-1.79, -3.98, 10.8], [-3.57, -6.11, 10.98], [-3.57, -1.19, 11.11], [-1.78, -2.05, 11.79], [-1.79, -4.47, 12.89], [-3.57, -5.32, 13.63], [-3.57, -0.37, 13.73], [-1.79, -2.52, 13.83], [-3.57, -3.37, 14.57], [-3.57, -5.82, 15.68], [-1.79, -6.67, 16.41], [-1.79, -1.72, 16.51], [-3.57, -3.87, 16.62], [-1.79, -4.72, 17.35], [-3.57, -0.06, 18.46], [-1.79, -0.91, 19.19], [-3.57, -3.06, 19.3], [-1.79, -5.22, 19.4], [-3.57, -6.06, 20.14], [-1.79, -1.41, 21.24], [-3.57, -2.26, 21.98], [-1.79, -4.41, 22.08], [-3.57, -6.56, 22.19], [-3.57, -0.31, 22.92], [-3.56, -2.75, 24.02], [-1.78, -3.62, 24.73], [-3.57, -5.75, 24.84], [-3.57, -0.81, 25.0], [-1.78, -1.69, 25.71], [-1.76, -4.16, 26.76], [-3.59, -4.95, 27.45], [-5.33, -7.03, 27.72], [-1.83, -2.25, 27.73], [-3.57, -3.15, 28.46], [-4.98, -0.07, 55.83], [-4.91, -2.33, 56.62], [1.0, -6.95, 53.75], [-3.69, -2.82, 54.44], [-3.77, -5.49, 54.19], [-1.11, -2.43, 54.65], [-4.9, -1.91, 52.28], [-0.21, -2.74, 52.26], [-2.74, -6.5, 52.07], [-0.45, -5.37, 51.97], [-3.69, -2.87, 49.92], [0.78, -6.41, 49.91], [-1.02, -1.94, 49.92], [-3.84, -5.72, 49.91], [-0.45, -5.4, 47.84], [-2.79, -6.42, 47.7], [-0.11, -2.87, 47.71], [-4.91, -1.85, 47.57], [0.77, -6.43, 45.49], [-3.68, -2.86, 45.49], [-3.7, -5.49, 45.49], [-1.16, -2.17, 45.49], [-4.91, -1.85, 43.41], [-0.11, -2.87, 43.27], [-2.79, -6.42, 43.29], [-0.45, -5.4, 43.15], [-3.69, -2.87, 41.07], [0.78, -6.41, 41.07], [-1.02, -1.94, 41.07], [-3.84, -5.72, 41.07], [-0.45, -5.4, 38.99], [-2.79, -6.42, 38.85], [-0.11, -2.87, 38.86], [-4.91, -1.85, 38.72], [0.77, -6.43, 36.64], [-3.68, -2.86, 36.64], [-3.7, -5.49, 36.64], [-1.16, -2.17, 36.64], [-4.91, -1.82, 34.57], [-0.08, -2.91, 34.46], [-2.9, -6.27, 34.28], [-0.47, -5.43, 34.37], [-3.46, -3.36, 32.77], [0.82, -6.41, 32.32], [-1.05, -1.97, 32.28], [-3.8, -5.95, 31.87], [-0.7, -5.58, 30.44], [-0.3, -3.05, 30.22]], "relaxed_positions_A": [[-5.36, -1.57, 7.38], [-0.01, -2.43, 8.05], [-5.35, -4.84, 8.01], [-0.01, -6.88, 8.39], [-0.01, -0.6, 9.13], [0.0, -3.11, 10.07], [-5.36, -3.98, 10.8], [-0.0, -6.11, 10.98], [0.0, -1.19, 11.11], [-5.36, -2.05, 11.79], [-5.36, -4.47, 12.89], [0.0, -5.32, 13.63], [0.0, -0.37, 13.73], [-5.36, -2.52, 13.83], [0.0, -3.37, 14.57], [0.0, -5.82, 15.68], [-5.36, -6.67, 16.41], [-5.36, -1.72, 16.51], [0.0, -3.87, 16.62], [-5.36, -4.72, 17.35], [0.0, -0.06, 18.46], [-5.36, -0.91, 19.19], [0.0, -3.06, 19.3], [-5.36, -5.22, 19.4], [0.0, -6.06, 20.14], [-5.36, -1.41, 21.24], [0.0, -2.26, 21.98], [-5.36, -4.41, 22.08], [0.0, -6.56, 22.19], [0.0, -0.31, 22.92], [-0.01, -2.75, 24.02], [-5.36, -3.6, 24.71], [0.0, -5.77, 24.87], [-0.0, -0.8, 25.0], [-5.37, -1.67, 25.69], [-5.37, -4.13, 26.73], [0.02, -4.97, 27.54], [-3.62, -0.01, 27.65], [-5.31, -2.24, 27.72], [0.02, -3.03, 28.41], [-1.79, -1.57, 7.38], [-3.58, -2.43, 8.05], [-1.78, -4.84, 8.01], [-3.58, -6.88, 8.39], [-3.58, -0.6, 9.13], [-3.57, -3.11, 10.07], [-1.79, -3.98, 10.8], [-3.57, -6.11, 10.98], [-3.57, -1.19, 11.11], [-1.78, -2.05, 11.79], [-1.79, -4.47, 12.89], [-3.57, -5.32, 13.63], [-3.57, -0.37, 13.73], [-1.79, -2.52, 13.83], [-3.57, -3.37, 14.57], [-3.57, -5.82, 15.68], [-1.79, -6.67, 16.41], [-1.79, -1.72, 16.51], [-3.57, -3.87, 16.62], [-1.79, -4.72, 17.35], [-3.57, -0.06, 18.46], [-1.79, -0.91, 19.19], [-3.57, -3.06, 19.3], [-1.79, -5.22, 19.4], [-3.57, -6.06, 20.14], [-1.79, -1.41, 21.24], [-3.57, -2.26, 21.98], [-1.79, -4.41, 22.08], [-3.57, -6.56, 22.19], [-3.57, -0.31, 22.92], [-3.56, -2.75, 24.02], [-1.78, -3.61, 24.73], [-3.58, -5.75, 24.84], [-3.57, -0.8, 25.0], [-1.78, -1.67, 25.72], [-1.76, -4.15, 26.76], [-3.59, -4.96, 27.45], [-5.33, -7.01, 27.8], [-1.82, -2.26, 27.74], [-3.58, -3.14, 28.45], [-4.97, -0.1, 55.87], [-4.9, -2.36, 56.67], [1.01, -6.98, 53.79], [-3.68, -2.85, 54.49], [-3.76, -5.52, 54.23], [-1.1, -2.46, 54.69], [-4.89, -1.94, 52.32], [-0.2, -2.76, 52.3], [-2.73, -6.53, 52.11], [-0.44, -5.4, 52.01], [-3.69, -2.9, 49.96], [0.79, -6.44, 49.96], [-1.01, -1.97, 49.96], [-3.83, -5.74, 49.96], [-0.44, -5.43, 47.88], [-2.78, -6.45, 47.74], [-0.1, -2.89, 47.75], [-4.91, -1.88, 47.61], [0.78, -6.45, 45.53], [-3.67, -2.89, 45.53], [-3.69, -5.52, 45.53], [-1.16, -2.19, 45.53], [-4.91, -1.88, 43.45], [-0.1, -2.89, 43.32], [-2.78, -6.44, 43.33], [-0.44, -5.43, 43.19], [-3.69, -2.9, 41.11], [0.79, -6.44, 41.11], [-1.01, -1.97, 41.11], [-3.83, -5.74, 41.11], [-0.44, -5.43, 39.03], [-2.78, -6.45, 38.89], [-0.1, -2.89, 38.9], [-4.91, -1.88, 38.77], [0.78, -6.45, 36.69], [-3.67, -2.89, 36.69], [-3.69, -5.52, 36.69], [-1.16, -2.19, 36.69], [-4.91, -1.85, 34.62], [-0.09, -2.92, 34.49], [-2.87, -6.33, 34.35], [-0.45, -5.45, 34.41], [-3.47, -3.31, 32.73], [0.84, -6.43, 32.38], [-1.02, -2.0, 32.31], [-3.77, -5.94, 31.95], [-0.69, -5.62, 30.51], [-0.31, -3.12, 30.27]], "largest_force_eV_per_A": 0.057}, "notes_on_the_results": {"warnings": ["Cu₂CdGeTe₄'s bare levels, and so the dipole, are those of its partly filled plane, and may be far from a real surface's. So may the line-up, where the crystals hardly bond."]}, "run_times": ["structure search with the learned potential PET-MAD and D3 (128 atoms): 194 s on 16 vCPUs (AMD EPYC).", "r²SCAN+rVV10 potentials and edges of a bulk crystal in our DFT code, 2 runs (5 to 8 atoms): 5 to 7 s each on 16 vCPUs (AMD EPYC).", "HSE06 band edges of a bulk crystal in our DFT code, 2 runs (5 to 8 atoms): 7 to 37 s each on 16 vCPUs (AMD EPYC).", "r²SCAN+rVV10 relaxation of a slab in our DFT code, 3 runs (48 to 128 atoms): 42 to 457 s each on 16 vCPUs (AMD EPYC, Intel Xeon).", "r²SCAN+rVV10 single point of a slab in our DFT code, 3 runs (48 to 128 atoms): 73 to 594 s each on 16 vCPUs (AMD EPYC, Intel Xeon)."]}